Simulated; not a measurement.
{"title": "Diffusion of Pd through NiSi, as an interstitial", "series": ["Guests in NiSi, between the sites", "Pd in silicides, between the sites"], "method": "Plane-wave PAW DFT in our DFT code, in a neutral periodic cell of the ideal crystal, of fixed size, at 0 K, with no zero-point energy or spin–orbit coupling. The learned potential PET-MAD-S 1.6 proposed starting structures, and gives none of the values. r²SCAN relaxed them with quicker settings: a 2×2×2 k-mesh, a smearing of 0.2 eV, coarser grids, larger cores for a host's late metals, and plane waves that fade out around 390 eV. r²SCAN's energies are single points at those structures, on a 6×6×6 mesh (interpolated from a coarser one) with that cutoff at 510 eV and a search for lower electronic and magnetic states, and are extrapolated from a smearing of 0.1 eV to none. PBEsol, RPBE and optB86b-vdW gave single points on the coarse mesh, with spin only where r²SCAN has moments and with those structures stretched to each one's own lattice, and take r²SCAN's correction for the mesh.", "search": "The potential found 21 forms and tried 83 paths between them. r²SCAN then made 23 relaxations, screened the saddles that could matter by single points, and made 12 climbing-image elastic bands, from bent starts. No saddle's vibrations were calculated. The search lets the guest push out a host atom that stays near, but adds no other defect to the ideal crystal. This is diffusion through the perfect lattice, while in a real film grain boundaries are often much faster.", "definitions": "The migration barrier is the highest saddle of the lowest path found on which the guest can travel without end, over the defect's lowest form. The highest saddle over the guest's own element is the solution energy plus the barrier. The guest comes from face-centred cubic Pd. A relaxation volume is by how much the defect would swell the crystal at a fixed shape (which the bulk modulus also assumes), and directions are on the conventional cell's three axes.", "known_errors": "Interstitials' barriers in compounds haven't been checked against measurements. In tests, a final mesh 1.6 times as dense moved 9 barriers by 0.01 eV on average (0.4% of their size, and 0.03 eV at most), and 21 vacancies' formation energies by 0.03 eV on average (1.4% of their size, and 0.13 eV at most). Cells of twice the size moved 14 barriers by 0.09 eV on average (3.0% of their size, and 0.39 eV at most), and 12 vacancies' formation energies by 0.07 eV on average (2.3% of their size, and 0.29 eV at most). VASP in our DFT code's place moved 7 barriers by 0.01 eV on average (0.3% of their size, and 0.02 eV at most), and 4 vacancies' formation energies by 0.01 eV on average (0.3% of their size, and 0.02 eV at most). The search can miss a lower path or form. Of 53 routes that a test searched again, twice as hard and with other potentials, 4 ended with a saddle or a resting form over 0.1 eV lower, and 2 with one that much higher, by up to 23% of the barrier. ", "host": {"name": "NiSi", "structure": "MnP type", "space_group": "Pnma (62)", "r²SCAN lattice constants, Å": [5.113, 3.343, 5.57], "r²SCAN bulk modulus, GPa": 182, "supercell": "96 sites, at least 11.14 Å from their images", "formation energy, eV per atom": {"r²SCAN": -0.47, "PBEsol": -0.59, "RPBE": -0.46, "optB86b-vdW": -0.49}, "r²SCAN mean Bader charges, e": {"Ni": -0.53, "Si": 0.53}, "r²SCAN chemical potentials, in eV from the pure elements'": {"Ni-rich": {"Ni": 0.0, "Si": -0.95}, "Si-rich": {"Ni": -0.95, "Si": 0.0}}}, "values": {"migration barrier, eV": {"r²SCAN": 2.59, "PBEsol": 2.6, "RPBE": 2.34, "optB86b-vdW": 2.49}, "solution energy, eV": {"r²SCAN": 0.79, "PBEsol": 0.77, "RPBE": 0.68, "optB86b-vdW": 0.73}, "highest saddle over the guest's own element, eV": {"r²SCAN": 3.37, "PBEsol": 3.37, "RPBE": 3.01, "optB86b-vdW": 3.23}, "directions": "That barrier is for travel along [0 1 0] or any equivalent.", "migration barrier within the (1 0 0) plane or any equivalent, eV": {"r²SCAN": 2.64, "PBEsol": 2.75, "RPBE": 2.4, "optB86b-vdW": 2.59}, "migration barrier in all three dimensions, eV": {"r²SCAN": 2.73, "PBEsol": 2.75, "RPBE": 2.48, "optB86b-vdW": 2.67}, "with the guest never resting on a host atom's site": {"lowest such form over the lowest of all, eV": {"r²SCAN": 1.71, "PBEsol": 1.64, "RPBE": 1.49, "optB86b-vdW": 1.57}, "migration barrier from that form, eV": {"r²SCAN": 1.38, "PBEsol": 1.56, "RPBE": 1.32, "optB86b-vdW": 1.51}}, "agreement": "r²SCAN, PBEsol, RPBE and optB86b-vdW put the migration barrier from 2.34 to 2.60 eV, a spread of 10% of r²SCAN's value."}, "rates": {"about": "Each is log₁₀ of a rate in s⁻¹, as ν exp(−E/kT) with that functional's energy. ν is 3.1 THz, the frequency in a sine-shaped well of the limiting hop's r²SCAN height, length and mass. That leaves out the entropy and the number of equivalent hops, which can add two or more decades, and an error of 0.1 eV is 0.75 decades at 400 °C.", "one interstitial's passages over the highest saddle": {"100 °C": {"r²SCAN": -22.4, "PBEsol": -22.6, "RPBE": -19.1, "optB86b-vdW": -21.2}, "400 °C": {"r²SCAN": -6.9, "PBEsol": -6.9, "RPBE": -5.0, "optB86b-vdW": -6.2}, "800 °C": {"r²SCAN": 0.3, "PBEsol": 0.3, "RPBE": 1.5, "optB86b-vdW": 0.8}}}, "the lowest form, in r²SCAN": {"form": "The guest is on a site of Ni, 0.06 Å from its centre. An atom of Ni (2.5 Å from the guest) lies off the sites, 2.11 Å from an atom of Si.", "guest's nearest atoms' distances, Å": {"Si": [2.34, 2.45, 2.45, 2.52, 2.52, 2.68], "Ni": [2.54, 2.69, 2.69, 2.71, 2.72]}, "guest's Bader charge, e": -0.7, "guest's Bader volume, Å³": 15.9, "guest's moment, μB": 0.0, "relaxation volume, Å³": 18.7, "atoms around the guest (x y z from it, Å)": "Si 1.74 0.00 1.58; Si -1.66 -1.71 0.56; Si -1.66 1.71 0.56; Si 1.01 1.90 -1.31; Si 1.01 -1.90 -1.31; Ni 1.04 0.00 -2.32; Si -1.12 0.00 -2.44; Ni 0.06 1.71 2.08; Ni 0.06 -1.71 2.08; Ni -2.60 0.00 -0.73; Ni 2.65 0.00 -0.62; Ni -0.04 -3.38 -0.02; Ni -0.04 3.39 -0.02; Si -0.90 0.00 3.30"}, "the highest saddle, in r²SCAN": {"on a hop in which": "the guest moves 1.81 Å and an atom of Si moves 1.65 Å", "guest's nearest atoms' distances, Å": {"Si": [2.21, 2.3, 2.65, 2.75, 2.76], "Ni": [2.38, 2.4, 2.49, 2.53]}, "guest's Bader charge, e": -0.85, "guest's Bader volume, Å³": 15.9, "guest's moment, μB": 0.0, "relaxation volume, Å³": 20.6, "atoms around the guest (x y z from it, Å)": "Si -0.51 -0.54 2.08; Si 1.94 1.08 -0.59; Ni 0.95 -0.71 -2.07; Ni -1.92 -0.70 -1.26; Ni -1.77 1.29 1.20; Ni 0.97 1.29 1.95; Si -0.75 1.00 -2.33; Si -0.03 2.71 0.45; Si 1.69 -2.13 -0.44; Ni -1.68 -2.27 1.10; Ni 0.92 -2.31 1.79; Ni 0.84 2.76 -1.75; Si -0.75 -2.25 -2.41; Ni -1.73 2.73 -1.06; Si 2.52 -0.55 2.32"}, "path": {"about": "Energies here are r²SCAN's with the quicker settings, over form A, which is the lowest with the final ones. These hops can be repeated without end, and each round advances the guest by 3.34 Å along [0 1 0] on average.", "forms": {"A": {"energy, eV": 0.0, "form": "The guest is on a site of Ni, 0.06 Å from its centre. An atom of Ni (2.5 Å from the guest) lies off the sites, 2.11 Å from an atom of Si."}, "B": {"energy, eV": 1.7, "form": "The guest lies off the sites, 1.85 Å from the nearest."}, "C": {"energy, eV": 2.47, "form": "The guest is on a site of Si, 0.32 Å from its centre. An atom of Si lies off the sites, 2.18 Å from the guest."}}, "hops": [{"from": "B", "to": "C", "in which": "the guest moves 1.81 Å and an atom of Si moves 1.65 Å", "top, eV": 2.57}, {"from": "C", "to": "B", "in which": "the guest moves 1.81 Å and an atom of Si moves 1.65 Å", "top, eV": 2.57}]}, "run_times": ["r²SCAN relaxation of the perfect supercell, in our DFT code (96 atoms): 26 s on 16 vCPUs (AMD EPYC).", "r²SCAN single points at the full cutoff, on the fine mesh with a search for lower electronic states, and on the coarse mesh, in our DFT code, 8 runs (96 to 97 atoms): 803 to 4,170 s each on 16 vCPUs (AMD EPYC, Intel Xeon).", "single points in PBEsol, RPBE, optB86b-vdW, in our DFT code, 2 runs (96 to 97 atoms): 66 to 1,633 s each on 8 vCPUs (AMD EPYC, Intel Xeon).", "relaxations of a reference crystal or molecule in each functional, in our DFT code, 8 runs (1 to 8 atoms): 6 to 66 s each on 8 vCPUs (AMD EPYC, Intel Xeon).", "a search for forms and paths with the learned potential PET-MAD-S 1.6, which only proposes structures, 2 runs (97 atoms): 1,603 to 2,446 s each on 8 vCPUs (AMD EPYC).", "a stretch of the search for the lowest path, which is many r²SCAN relaxations and elastic bands, in our DFT code (97 atoms): 2,041 s on 16 vCPUs (AMD EPYC)."]}